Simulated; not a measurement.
{"formula": "KCeCuTe3", "space_group": "Cmcm", "property": "orbital make-up of the electronic states", "method": {"name": "r²SCAN+rVV10, with Löwdin's projections of the states", "program": "our DFT code", "known_error": "In our tests on 61 crystals, our DFT code and VASP agreed within 0.05 eV on a centre and 1 point on a share nine times in ten, but another choice of orbitals often changes a share by 10 to 60% of itself, and typically moves a centre by 0.1 eV, or by 0.3 for an early metal's d and 0.7 for a metal's p."}, "notes": ["Our DFT code projects the states on free atoms' orbitals, made orthogonal by Löwdin's method, and our own script averages over energy, so counts and shares are approximate.", "A shell's centre is the mean energy of the middle 80% of its filled states, over all its element's atoms, and its marks are the means around their 10% and 90% points. Its count includes its share of the bonds, so a formally empty shell has one too.", "Energies are from the valence-band top, and states are counted down to −12 eV, or −17 for K 3p, Ce 5d, Te 5s and Te 5p. A shell may have gaps between its marks, so its centre is a mean and needn't be a level. Weight in a distant band can pull a mark far out, and the centre too.", "The shares of the highest filled and the lowest empty state are means over any states that are degenerate with them. Those within 0.3 eV can differ, since a flatter band nearby can outweigh that state.", "The rest of the states lies in shells that aren't named, such as most elements' outer s, or in no orbital, as between the atoms. Most metals' empty p shells aren't projected on, so their neighbours' counts and shares take in part of that weight.", "The d shell of Ce is wide enough to take in part of the neighbours' states, so its weight in the filled states can be too high.", "These states are calculated without spin–orbit coupling, which would split Ce 4f and Te 5p.", "The remaining notes are on the crystal's structure and ground state.", "r²SCAN leaves the 4f electron of trivalent Ce at the Fermi level, which can make an insulator a metal. A partly filled 4f shell has several states in r²SCAN, and a calculation can end in one that is up to 0.1 eV per atom above the lowest.", "r²SCAN+rVV10 puts Cu's and Ag's filled d levels too high, so such a compound's gap is typically 0.6 to 1.1 eV too narrow, and can close."], "caution": "The crystal's structure or ground state is in some doubt; see the notes after the results.", "values": {"filled_shells": {"K 3p": {"electrons_per_atom": 6.0, "centre_eV": -13.85, "lower_mark_eV": -13.9, "upper_mark_eV": -13.8}, "Ce 5d": {"electrons_per_atom": 2.3, "centre_eV": null, "lower_mark_eV": null, "upper_mark_eV": -0.8}, "Ce 4f": {"electrons_per_atom": 1.1, "centre_eV": -0.61, "lower_mark_eV": -1.8, "upper_mark_eV": -0.2}, "Cu 3d": {"electrons_per_atom": 9.8, "centre_eV": -2.0, "lower_mark_eV": -2.9, "upper_mark_eV": -0.7}, "Te 5s": {"electrons_per_atom": 1.7, "centre_eV": -10.37, "lower_mark_eV": -10.9, "upper_mark_eV": -8.8}, "Te 5p": {"electrons_per_atom": 4.6, "centre_eV": -1.92, "lower_mark_eV": -3.4, "upper_mark_eV": -0.5}}, "shares_within_0.3_eV_of_the_valence_band_top_percent": {"Te 5p": 51, "Ce 4f": 23, "Cu 3d": 21, "Ce 5d": 3, "the rest": 2}, "shares_within_0.3_eV_of_the_conduction_band_bottom_percent": {"Ce 4f": 96, "Te 5p": 2, "Ce 5d": 1, "the rest": 1}, "shares_of_the_highest_filled_state_percent": {"Ce 4f": 43, "Te 5p": 38, "Cu 3d": 18, "the rest": 1}, "shares_of_the_lowest_empty_state_percent": {"Ce 4f": 98, "Cu 3d": 1, "the rest": 1}}, "structure": {"cell": {"a": 4.361, "b": 15.228, "c": 11.458}, "sites": [["K", "4c", 0, 0.2529, 0.25], ["Ce", "4a", 0, 0, 0], ["Cu", "4c", 0, 0.5325, 0.25], ["Te", "4c", 0, 0.9318, 0.25], ["Te", "8f", 0, 0.3667, 0.566]], "relaxed_in": "r²SCAN+rVV10", "starting_structure": "a guess, made by putting other elements into another crystal's structure, and relaxing or resizing it with learned potentials"}, "ground_state": {"method": "r²SCAN+rVV10", "program": "our DFT code", "energy_above_hull_meV_per_atom": 18, "magnetic_order": "none"}, "notes_on_the_results": {"notes": ["Part of Ce 5d lies far down, among the s bands, which pull its lower mark down to −9.2 eV, and can pull its centre too, which comes out at −2.74 eV, so neither is given as a value.", "The highest energy at which K 3p holds most of the states is −13.80 eV, and the next band begins 2.45 eV above that.", "The remaining notes are on the crystal's structure and ground state.", "Its Ce comes out tetravalent, with no moment, which is doubtful in a compound without N, O, F or Cl: in our tests Ce was trivalent in all 30 such compounds that had a gap and a measured structure, though most of their formulas ask for that. So the real crystal, if it exists, may have moments on Ce, and then a narrower gap or none, whatever the method's usual error."]}, "run_times": {"this_property": ["Our DFT code, r²SCAN+rVV10 single point with density of states (12 atoms, 147 k-points, 845-point k-mesh for the density of states): 75 s on 16 vCPUs (Intel Xeon)."]}}